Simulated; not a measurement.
{"series": "Substitutional In at the 1/2⟨110⟩ 60° dislocation in fcc elements", "what_changes": "the host", "about": "These values are gathered from the members' own records, and the series may have further members that aren't given here. A pair of members is compared in the methods that have both. The methods disagree on it if two put it in opposite orders, each by more than any stated margin, and it's otherwise too close to tell if one is within that margin. Signs are counted likewise. A percentage is null where the mean size is within the margin. Agreement between methods doesn't show that they're right.", "quantities": [{"quantity": "the binding energy at the best place found, in eV (positive for attraction)", "methods_and_checks": ["Plane-wave PAW DFT, on periodic arrays of dislocations 1 to 4 nm apart. PBEsol relaxed the structures, or RPBE those of Fe, Co and Ni, and the other methods are single points. This kind of calculation narrowly missed its check against measurements. r²SCAN gave 9 of 13 bindings within a factor of 1.5 (median error 18%), while H in Al, N in Fe, O in Ta and Ag in Al were 36 to 70% too weak. Differences between like cases had 13 of 16 signs right, but a median error of 53%, where 50% was allowed. That covers only the hosts Al, Fe, Ni, Cu, Ag, Ta and W."], "members": [{"member": "Al", "r²SCAN": 0.41, "RPBE": 0.38}, {"member": "Cu"}, {"member": "Rh"}, {"member": "Ir"}, {"member": "Pt"}, {"member": "Au", "r²SCAN": 0.13, "RPBE": 0.11}]}]}